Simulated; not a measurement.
{"formula": "Ta5Si3B", "space_group": "P6_3/mcm", "property": "plasma frequency and Fermi velocity", "method": {"name": "r²SCAN", "program": "The DFT code and BoltzTraP2 26.3.1", "known_error": "In our tests on 28 metals, its plasma frequencies missed the measured ones by 13% in the median and were mostly too high, most of all in the magnets Fe and FeSn, at 1.7 and 2.6 times the measured."}, "notes": ["BoltzTraP2 interpolated the bands from 1098 irreducible k-points. The sums over the Fermi surface are at 300 K, without spin–orbit coupling. The plasma frequency is Drude's, unscreened. All electrons are taken to have one mean free path λ, which isn't calculated. Correlations that make electrons heavier are left out."], "values": {"plasma_frequency_eV": 3.68, "rms_fermi_velocity_1e5_m_per_s": 4.46, "resistivity_times_mean_free_path_1e-16_ohm_m2": 17.2, "lowest_plasma_frequency_eV": 3.49, "highest_plasma_frequency_eV": 4.02, "resistivity_times_mean_free_path_along_best_axis_1e-16_ohm_m2": 14.8, "resistivity_times_mean_free_path_along_worst_axis_1e-16_ohm_m2": 18.7}, "structure": {"cell": {"a": 7.581, "c": 5.256}, "sites": [["Ta", "4d", "1/3", "2/3", 0], ["Ta", "6g", 0.2474, 0, 0.25], ["Si", "6g", 0.5971, 0, 0.25], ["B", "2b", 0, 0, 0]], "relaxed_in": "r²SCAN", "starting_structure": "a guess, made by putting other elements into another crystal's structure, and relaxing or resizing it with learned potentials"}, "ground_state": {"method": "r²SCAN", "program": "dft", "energy_above_hull_meV_per_atom": 10, "magnetic_order": "none"}, "notes_on_the_results": {"notes": ["The plasma frequency is 3.49 eV in the ab plane and 4.02 along c, with a root mean square of 3.68. On their own k-mesh, these sums have 0.38 states per eV and atom at the Fermi level.", "The resistivity times λ is 18.7 × 10⁻¹⁶ Ω m² in the ab plane and 14.8 along c, with a harmonic mean of 17.2."]}, "run_times": {"this_property": ["r²SCAN single point with band energies, 9 runs (18 atoms, 216 k-points): from 10 s (bands at 35 k-points) to 51 s (bands at 1,098 k-points) on 16 vCPUs (AMD EPYC), summing to 3.4 min.", "BoltzTraP2, band interpolation and Boltzmann transport, 5 runs (18 atoms, 7 bands): from 3 s (35 irreducible k-points) to 11 s (1,098 irreducible k-points) on 4 vCPUs (Intel Xeon), summing to 27 s.", "Together these used 56 vCPU-minutes."]}}